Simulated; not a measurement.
{"reaction": "HfHI3 + AlH3 → HfH2I2 + AlH2I", "what": "Exchange of ligands in the gas: I on Hf changes places with H on the Al of AlH3.", "about": "One reaction of two uncharged molecules in the gas. The first is a precursor for atomic layer or chemical vapour deposition, a fragment of one or the product of its earlier exchanges, and the other a co-reactant, etchant, by-product or radical that it may meet. Such reactions run where doses overlap, and are only analogues of those on a surface. The reaction was listed by rule, so the same pair may react faster in another way, and its molecules may never have been made. Each is taken as a monomer, though some, such as BH3 and many of Al's, dimerise. Formulas show which atoms are joined, and no multiple bonds.", "method": {"program": "PySCF 2.15.1, in Gaussian basis sets with density fitting. Elements beyond Kr have scalar-relativistic core potentials, and lighter ones no relativity.", "search": "The learned potential OrbMol-v2 searched each molecule's shapes, conformers and spins. It sought the path from random guesses with the bonds half made, and by drawing the free molecules together, and followed each saddle down on both sides. Isomers of one complex are taken to interconvert freely.", "structures": "The lowest few forms of each molecule and the lowest path's saddles were relaxed in ωB97X-D3(BJ), in def2-TZVP with def2-SVP on C and H. So were that path's intermediates, and the reactants' complex and the deepest one where the potential binds them by over 34 kJ/mol, in one whole spin. That functional also gave the harmonic vibrations (by finite differences), the dipoles, the Mayer bond orders and the Hirshfeld charges, whose free atoms are spherical, spin-restricted Hartree–Fock ones.", "energies": "Single points on those structures in def2-TZVPD, with no counterpoise correction. ωB97M-V is the main method, and each molecule has the spin that is lowest in it. Open shells are unrestricted, and so is a singlet saddle, pair's complex or molecule with a partly filled d shell, where ωB97X-D3(BJ) finds that lower. Those states were tested for stability only in that functional, from which the others start. The d⁰ molecules of Cr, Ru and Os were tested too, unless a doubt says otherwise, but are taken as open shells only where all four functionals prefer that by 8 kJ/mol or more, since exact exchange favours it. Other singlet molecules are restricted and untested. r²SCAN has no exact exchange, and usually puts barriers too low. Spin–orbit coupling is left out, but for the levels of free O, OH and halogen atoms, which are from separate first-order PBE0 runs in our DFT code.", "CCSD(T)": "On restricted Hartree–Fock orbitals with a frozen core, in def2-TZVPP, plus MP2's change on going to def2-QZVPP. It isn't extrapolated to a complete basis. Transition metals' outer s and p shells, and the d shells of Ga to Br and In to I, are correlated in these valence bases with no counterpoise correction, which overbinds their saddles and complexes (by up to 26 kJ/mol, or 39%, in a few tests in MP2).", "thermal_terms": "Ideal gases at 1 bar, of rigid rotors with unscaled harmonic vibrations, each in one conformer. The entropy of modes under about 100 cm⁻¹ is damped by Grimme's formula. All the methods share these terms.", "rates": "Transition-state theory from the free reactants over each saddle, with Eckart's tunnelling. That is in series with their meeting, as hard spheres 5 Å across, and with the products' parting, by detailed balance with such a meeting (or for a single product, with its falling apart at kT/h). They're forward rates, in the limit of high pressure, with any complex in a steady state. An error of 10 kJ/mol changes one eightfold at 300 °C. The shared entropies' error can be tenfold too, and isn't in the spread."}, "known_errors": ["Against measurements on small molecules, ωB97M-V missed three of our five marks. Its reaction enthalpies are off by 7 kJ/mol on average (8%) in 27 cases with no transition metal, which passed, and by 20 (24%) in 14 with one, which missed. Its 16 rates of abstraction are off threefold on average, which passed. Its 12 other rates are off twentyfold, and their changes between like cases by 106%, which missed. The worst are its only two of transition metals: Ti(NMe2)4 with NH3 is ten million times too slow, for no known reason, and Fe(CO)4 with H2, which changes spin, 20,000 times too fast. Its 20 activation energies are off by 7 kJ/mol (42%), which missed. In that order CCSD(T), which lacks that Ti case, is off by 6%, 16%, elevenfold, eightfold and 21%. Four more cases have no calculated rate. Nearly all the rates are of silanes and germanes, and none is of Mo, W, Ru, Rh or Ir, nor of an exchange between centres, a silylation, an addition to an oxo or a transfer of O.", "In 47 random cases with a rate, most of them small, a separate search from other random starts gave one over ten times higher in 1 (2%), by 300,000 times, and over ten times lower in 2.", "DFT refines only the potential's lowest saddle for a stage, unless that fails. "], "molecules": {"HfHI3": {"spin": "singlet", "reacting_bonds": ["Hf–I 2.64 Å, order 1.23"], "charges_e": ["Hf +0.46"], "dipole_D": 0.49, "symmetry_number": 3}, "AlH3": {"spin": "singlet", "reacting_bonds": ["Al–H 1.59 Å, order 0.95"], "charges_e": ["Al +0.49"], "dipole_D": 0.0, "symmetry_number": 6}, "HfH2I2": {"spin": "singlet", "reacting_bonds": ["Hf–H 1.83 Å, order 0.98"], "charges_e": ["Hf +0.55"], "dipole_D": 0.27, "symmetry_number": 2}, "AlH2I": {"spin": "singlet", "reacting_bonds": ["Al–I 2.45 Å, order 1.20"], "charges_e": ["Al +0.46"], "dipole_D": 1.02, "symmetry_number": 2}}, "reaction_enthalpy_at_298_K_kJ_mol": {"ωB97M-V": 43.0, "PW6B95-D3(BJ)": 50.1, "PBE0-D3(BJ)": 47.4, "r²SCAN-D4": 48.0, "CCSD(T)": 53.7, "range": "10.7 kJ/mol, 22% of their mean size", "signs": "agree"}, "of_which_zero_point_kJ_mol": 1.7, "reaction_entropy_at_298_K_J_mol_K": 26.7, "ωB97M-V_reaction_free_energy_at_1_bar_kJ_mol": {"100 °C": 32.4, "200 °C": 28.7, "300 °C": 24.8, "400 °C": 20.8}, "paths": [{"whole_spin": "singlet", "tries": 64, "path": "The lowest found. A lower one may exist.", "stages": [{"no_barrier": "On the potential the free reactants can fall together into the products' complex with no barrier. ωB97X-D3(BJ) single points at 19 places on that approach, from +2 to -131 kJ/mol over those molecules in their lowest spins, show none over 4 kJ/mol, though one between two of them wouldn't show, and that functional and basis tend to bind more than ωB97M-V does."}], "lowest_complexes_found": [{"what": "the reactants' complex", "enthalpy_over_the_free_reactants_at_298_K_kJ_mol": {"ωB97M-V": -160.9, "PW6B95-D3(BJ)": -179.2, "PBE0-D3(BJ)": -178.0, "r²SCAN-D4": -173.1, "range": "18.3 kJ/mol, 11% of their mean size", "signs": "agree"}, "entropy_at_298_K_J_mol_K": -163.1, "parting": ["Hf–I 2.66 Å, order 1.22", "Al–H 1.67 Å, order 0.57"], "forming": ["Hf–H 2.08 Å, order 0.37", "Al–I 4.34 Å, order 0.00"], "other_bonds_between_the_two": ["Hf–Al 2.62 Å, order 0.60", "Hf–H 2.08 Å, order 0.37", "H–Al 1.67 Å, order 0.57"], "charge_on_the_first_reactants_atoms_e": -0.13}]}], "rates": {"no_saddle": "The methods enter only by the reaction's free energy, so their agreement says nothing of the rate's error.", "°C": [100, 200, 300, 400], "log10_rate_constant_cm3_per_molecule_and_s": {"ωB97M-V": [-14.2, -12.8, -11.9, -11.2], "PW6B95-D3(BJ)": [-15.2, -13.6, -12.5, -11.7], "PBE0-D3(BJ)": [-14.8, -13.3, -12.3, -11.5], "r²SCAN-D4": [-14.9, -13.4, -12.3, -11.6], "CCSD(T)": [-15.7, -14.0, -12.8, -12.0], "range": [1.5, 1.2, 0.9, 0.8]}, "ωB97M-V_log10_chance_per_collision": [-4.8, -3.5, -2.6, -1.9], "ωB97M-V_limited_at_300_°C_by": "the products' parting, so this is only a ceiling, and the need to line up can make the real rate far lower"}, "doubts": ["Some of these results are doubtful; see the notes after them."], "notes_on_the_results": {"doubts": ["At 100 °C and 1 bar a complex's free energy in ωB97M-V is 100 kJ/mol under both the free reactants' and the products'. So once collisions have cooled it the pair can be held there, and the products may come far more slowly than this rate, which counts only free reactants."]}, "run_times": ["search over shapes, conformers and spins, with the learned potential OrbMol-v2, 4 runs (4 to 5 atoms): 10 to 18 s each on 4 vCPUs (Intel Xeon).", "ωB97X-D3(BJ) relaxations and vibrations, and single points in four functionals, in PySCF, 2 runs (5 atoms): 145 to 166 s each on 8 vCPUs (AMD EPYC).", "ωB97X-D3(BJ) relaxations and vibrations, and single points in four functionals, in PySCF, 2 runs (4 atoms): 15 to 39 s each on 4 vCPUs (AMD EPYC).", "search for a reaction's path, with the learned potential OrbMol-v2 (9 atoms): 150 s on 16 vCPUs (AMD EPYC).", "ωB97X-D3(BJ) single points along a path, in PySCF (9 atoms): 336 s on 8 vCPUs (AMD EPYC).", "ωB97X-D3(BJ) relaxation of a complex, its vibrations, and single points in four functionals, in PySCF (9 atoms): 672 s on 8 vCPUs (AMD EPYC).", "CCSD(T) in a triple-zeta basis, and MP2 in that and a quadruple-zeta one, in PySCF (5 atoms): 740 s on 16 vCPUs (AMD EPYC).", "CCSD(T) in a triple-zeta basis, and MP2 in that and a quadruple-zeta one, in PySCF, 2 runs (4 atoms): 7 to 31 s each on 4 vCPUs (AMD EPYC).", "CCSD(T) in a triple-zeta basis, and MP2 in that and a quadruple-zeta one, in PySCF (5 atoms): 219 s on 8 vCPUs (AMD EPYC)."]}